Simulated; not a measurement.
{"formula": "Th4Pt3Au", "space_group": "Imm2", "property": "plasma frequency and Fermi velocity", "method": {"name": "r²SCAN", "program": "The DFT code and BoltzTraP2 26.3.1", "known_error": "In our tests on 28 metals, its plasma frequencies missed the measured ones by 13% in the median and were mostly too high, most of all in the magnets Fe and FeSn, at 1.7 and 2.6 times the measured."}, "notes": ["BoltzTraP2 interpolated the bands from 1258 irreducible k-points. The sums over the Fermi surface are at 300 K, without spin–orbit coupling. The plasma frequency is Drude's, unscreened. All electrons are taken to have one mean free path λ, which isn't calculated. Correlations that make electrons heavier are left out."], "structure": {"cell": {"a": 3.983, "b": 8.979, "c": 11.267}, "sites": [["Th", "2a", 0, 0, 0], ["Th", "2b", 0, 0.5, 0.0026], ["Th", "4d", 0, 0.2601, 0.2734], ["Pt", "2a", 0, 0, 0.7308], ["Pt", "4d", 0, 0.25, 0.538], ["Au", "2b", 0, 0.5, 0.7257]], "relaxed_in": "r²SCAN", "starting_structure": "a guess, made by putting other elements into another crystal's structure, and relaxing or resizing it with learned potentials"}, "values": {"plasma_frequency_eV": 4.18, "rms_fermi_velocity_1e5_m_per_s": 5.02, "resistivity_times_mean_free_path_1e-16_ohm_m2": 15.4, "lowest_plasma_frequency_eV": 3.74, "highest_plasma_frequency_eV": 4.66, "resistivity_times_mean_free_path_along_best_axis_1e-16_ohm_m2": 13.0, "resistivity_times_mean_free_path_along_worst_axis_1e-16_ohm_m2": 18.9}, "ground_state": {"method": "r²SCAN", "program": "dft", "energy_above_hull_meV_per_atom": 0, "magnetic_order": "none"}, "notes_on_the_results": {"notes": ["The plasma frequency is 4.66 eV along a, 4.09 along b and 3.74 along c, with a root mean square of 4.18. On their own k-mesh, these sums have 0.67 states per eV and atom at the Fermi level.", "The resistivity times λ is 13.0 × 10⁻¹⁶ Ω m² along a, 15.5 along b and 18.9 along c, with a harmonic mean of 15.4."]}, "run_times": {"this_property": ["r²SCAN single point with band energies (8 atoms, 288 k-points, bands at 76 k-points): 24 s on 4 vCPUs (AMD EPYC).", "r²SCAN single point with band energies, 6 runs (8 atoms, 288 k-points): from 18 s (bands at 188 k-points) to 50 s (bands at 457 k-points) on 16 vCPUs, summing to 3.1 min.", "BoltzTraP2, band interpolation and Boltzmann transport, 4 runs (8 atoms, 6 bands): from 5 s (188 irreducible k-points) to 11 s (1,258 irreducible k-points) on 4 vCPUs (Intel Xeon), summing to 29 s.", "Together these used 54 vCPU-minutes."]}}